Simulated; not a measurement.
{"title": "Electromigration barriers: the Al interstitial in Os2Al3", "crystal": {"formula": "Os2Al3", "structure": "Os2Al3 type", "space group": "I4/mmm (139)", "r²SCAN conventional cell's edges in Å, and its angles": [3.106, 3.106, 14.172, 90.0, 90.0, 90.0]}, "method": "Plane-wave PAW DFT in our DFT code, in a periodic cell of 125 sites, at the perfect crystal's lattice at 0 K, with no spin–orbit coupling or zero-point energy. The learned potential PET-MAD proposed the starting structures, and gives none of the values. Structures and vibrations are r²SCAN's, without spin, with 0.25 eV of Gaussian smearing and k-points about 0.24 Å⁻¹ apart. Energies are single points on an interpolated mesh that is three times as fine, extrapolated from 0.15 eV of smearing to none, each with a search for lower electronic and magnetic states at 0.40 Å⁻¹. PBEsol and RPBE take those structures, scaled to their own volumes of the crystal. The smooth cutoff's middle is 540 eV in r²SCAN and 360 eV in the others. Each energy is corrected to zero pressure, by r²SCAN's stress and bulk modulus.", "lab_check": "This method missed its lab check. The main method differed from the measured values of 12 energies of vacancies' formation and migration by 12% on average; 5 elements' activation energies of self-diffusion by 3% on average; 5 elements' diffusion coefficients at high temperatures by a factor of 6.9 on average (all too low); 7 tracers' activation energies in compounds by 27% on average (5 too high); and 4 tracers' diffusion coefficients in compounds by a factor of 110 on average (all too low). Those are in Al, Co, Cu, Mo, MoSi2, Ni2Si, Ni3Al, NiAl, TiAl and W, and we found no firm value for Ru, Rh or Ir. Only the compounds' tracers were outside our limits. Compounds were taken as exactly stoichiometric, though a slight excess of one element can move their energies by more than these misses.", "our_tests": "In r²SCAN, in five or six crystals of high symmetry, cells of over twice the size moved 24 single defects' formation energies by 2% on average (0.13 eV at most), and 10 vacancies' barriers by 2% (0.08 eV). One of those cells' 9 searches for an interstitial missed its lowest form, by 0.2 eV. Denser k-points moved such energies by under 1% on average, and prefactors by up to threefold. A second search, on another potential, repeated 20 of 20 defects' barriers, and VASP's single points differed on 13 by under 1% on average (0.04 eV at most). A search can still miss a lower form or route. ", "about": "As this defect travels it carries 1 Al atom with it. A migration barrier is the highest saddle of the lowest route found on which the defect advances without end, over the lowest form that has the same atoms, which needn't lie on that route. How much it carries depends on its number too, so the activation energy adds its formation energy, with atoms taken from or given to the bulk. That is an effective energy at 300 °C, with the chemical potentials that the bulk's single defects set at the exact composition. Rates are from classical harmonic transition-state theory, with the forms in equilibrium with each other, and are poor for barriers under about 0.15 eV. All methods use r²SCAN's vibrations of all the free atoms, in which any mode under 1.0 THz counts as that, but for a saddle's unstable one. Diffusion is that of a walk on the listed hops. A hop with no prefactor of its own takes that of r²SCAN's limiting one, and a form with no vibrations of its own takes the entropy of r²SCAN's lowest. The walk's count of parallel paths can be threefold off. The temperatures stand for a working chip, an accelerated test and the hottest step in making its wiring, at zero pressure. The current's force isn't calculated here. Lengths are in Å, volumes in Å³, charges in e and moments in μB. Bader charges are rough, and are left out where the program found their basins unstable.", "search": {"about": "The potential tried the extra atom's hops, alone and in exchange with a neighbour. The defect could have at most two further misplaced atoms or empty sites, within about 5 Å. It sought no saddle over 7 eV. r²SCAN screened the likely hops by single points, and refined the lowest routes by climbing-image elastic bands.", "on the potential": {"forms": 4, "elastic bands": 160}, "in r²SCAN": {"single points": 15, "relaxations": 9, "elastic bands": 12}}, "effective formation energy of its lowest form, eV": {"r²SCAN": 5.25, "PBEsol": 5.13, "RPBE": 4.8, "spread": "0.45 eV, or 9% of their mean size"}, "supercell": [[7.7646, -7.7646, 7.086], [7.7646, 7.7646, 7.086], [-7.7646, 7.7646, 7.086]], "perfect crystal, in r²SCAN": {"Al": {"mean Bader charge": 2.17, "mean Bader volume": 4.63}, "Os": {"mean Bader charge": -3.26, "mean Bader volume": 27.2}}, "forms, with energies over each method's lowest": [{"form": 1, "energy, eV": {"r²SCAN": 0.0, "PBEsol": 0.0, "RPBE": 0.0}, "in r²SCAN": {"parts": [{"part": "Al interstitial", "neighbours": {"Al": "1 at 2.25, 1 at 2.38", "Os": "4 at 2.33"}}], "dumbbell": "Al and Al share Al's site, 2.25 Å apart along about ⟨010⟩.", "other atoms far off any site, with that distance": [["Al", 1.12]], "structure": {"elements, in order": "Al76Os50", "positions": [[4.6735, -4.6594, 7.086], [4.6598, -4.6673, 9.8582], [4.6597, -4.6673, 4.3138], [7.7498, -4.6594, 7.086], [7.7636, -4.6673, 9.8582], [-0.0011, 3.0973, 11.3998], [-0.0012, -0.0036, -0.0001], [0.0111, -0.0199, 2.7591], [0.011, -0.0199, 11.4129], [1.5559, -1.5696, 7.086], [1.5691, -1.5714, 9.8656], [1.5692, -1.5714, 4.3064], [4.6737, -1.5529, 7.086], [4.6599, -1.5451, 9.8582], [4.6598, -1.5451, 4.3137], [7.7497, -1.553, 7.086], [7.7635, -1.5452, 9.8582], [-0.0012, 6.2194, 11.3998], [-1.553, 1.1556, 7.086], [-1.553, 1.5007, 9.8896], [-1.553, 1.5007, 4.2824], [1.556, 1.511, 7.086], [1.5805, 1.5151, 9.8859], [1.5805, 1.5152, 4.2861], [4.6601, 1.5558, 7.086], [4.6478, 1.5722, 9.8451], [4.6478, 1.5722, 4.3268], [7.7634, 1.5558, 7.086], [7.7757, 1.5722, 9.8451], [0.011, 9.3368, 11.4129], [-4.633, 4.6583, 7.086], [-4.6761, 4.6583, 9.8877], [-4.676, 4.6582, 4.2843], [-1.5531, 5.7849, 7.0859], [-1.553, 4.6581, 9.8445], [-1.5529, 4.6581, 4.3275], [1.5271, 4.6582, 7.086], [1.5702, 4.6582, 9.8877], [1.5702, 4.6582, 4.2843], [3.1028, 3.1221, 14.172], [3.0896, 3.1238, 16.9516], [3.0896, 3.1238, 11.3923], [4.6566, 4.6584, 7.086], [4.6481, 4.6585, 9.8424], [4.6481, 4.6584, 4.3296], [6.2117, 3.1535, 14.172], [6.2117, 3.124, 16.9681], [6.2118, 3.124, 11.3759], [7.7668, 4.6585, 7.086], [7.7753, 4.6585, 9.8424], [0.0107, 12.4231, 11.4156], [9.3206, 3.1221, 14.172], [9.3338, 3.1238, 16.9517], [9.3338, 3.1238, 11.3924], [-4.6617, 7.8058, 7.086], [-4.6864, 7.8018, 9.886], [3.0783, 0.0371, 11.372], [-1.5529, 8.1644, 7.086], [-1.5529, 7.8163, 9.8895], [6.2117, 0.0517, 11.3685], [1.5559, 7.8057, 7.086], [1.5805, 7.8017, 9.886], [9.3451, 0.0371, 11.372], [3.1028, 6.1949, 14.172], [3.0896, 6.1931, 16.9516], [3.0896, 6.1932, 11.3924], [4.66, 7.761, 7.086], [4.6477, 7.7447, 9.8451], [12.4123, -0.02, 11.4129], [6.2117, 6.1642, 14.172], [6.2117, 6.193, 16.9681], [6.2117, 6.1931, 11.376], [3.1027, 9.2755, 14.172], [3.0783, 9.2797, 16.9719], [3.0783, 9.2797, 11.3721], [-1.5528, 3.5365, 7.0861], [-3.1773, 3.0467, 8.6859], [0.0714, 3.0466, 5.4861], [0.0714, 3.0466, 8.686], [0.0261, -0.0406, 5.541], [0.0261, -0.0406, 8.6311], [1.57, -1.5533, 12.6659], [1.5701, -1.5533, 1.506], [4.5872, -1.4948, 12.5716], [-3.1774, 6.2698, 8.6864], [7.8361, -1.4949, 12.5717], [0.0715, 6.2697, 8.6863], [-1.553, 1.5404, 12.6523], [-1.5529, 1.5404, 1.5197], [1.5539, 1.5579, 12.6634], [1.5539, 1.5579, 1.5085], [4.6324, 1.5931, 12.6267], [-3.1322, 9.3577, 8.6312], [7.791, 1.5931, 12.6268], [0.0264, 9.3577, 8.6312], [3.1118, -3.1061, 5.5766], [3.1118, -3.1061, 8.5954], [-1.553, 4.6584, 12.6475], [6.2117, -3.1062, 8.6105], [1.5469, 4.6584, 12.6626], [9.3116, -3.1062, 8.5953], [3.0888, 3.1055, 5.58], [3.0888, 3.1055, 8.5921], [4.6533, 4.6585, 12.6473], [4.6533, 4.6585, 15.6967], [-1.5529, 10.8763, 12.6626], [6.2117, 3.1117, 8.5955], [7.7701, 4.6585, 12.6473], [7.7701, 4.6585, 15.6968], [1.57, 10.8702, 12.666], [9.3346, 3.1055, 8.592], [3.1049, -0.0056, 5.5774], [3.1049, -0.0056, 8.5946], [-1.5529, 7.7765, 12.6522], [6.2117, 0.0118, 8.6058], [1.5538, 7.7589, 12.6634], [9.3185, -0.0057, 8.5946], [10.8533, -1.5534, 12.666], [3.0887, 6.2112, 8.5921], [4.6326, 7.724, 12.627], [4.6326, 7.7239, 15.717], [6.2117, 6.2052, 19.7486], [6.2117, 6.2052, 8.5954], [10.8695, 1.5578, 12.6635], [3.1049, 9.3225, 8.5946], [-3.1772, 3.0467, 5.4862]]}}}, {"form": 2, "energy, eV": {"r²SCAN": 0.55, "PBEsol": 0.61, "RPBE": 0.66}, "in r²SCAN": {"parts": [{"part": "Al interstitial", "neighbours": {"Al": "4 at 2.20", "Os": "4 at 2.47"}}]}}], "hops, with energies likewise": [{"hop": 1, "from form": 1, "to form": 1, "moves": ["Al goes 0.86 Å along about ⟨010⟩", "Al goes 0.73 Å along about ⟨010⟩, from Al's site to off the sites", "Al goes 0.72 Å along about ⟨010⟩, from off the sites to Al's site"], "saddle, eV": {"r²SCAN": 0.01, "PBEsol": 0.01, "RPBE": 0.01}, "r²SCAN Vineyard prefactor from form 1, THz": 0.9}, {"hop": 2, "from form": 1, "to form": 1, "moves": ["Al goes 1.59 Å along about ⟨110⟩", "Al goes 1.59 Å along about ⟨110⟩"], "saddle, eV": {"r²SCAN": 0.36, "PBEsol": 0.38, "RPBE": 0.39}, "note": "To within 0.15 Å, its saddle is also that of hops 3 and 4, and they share its rate in the diffusion."}, {"hop": 3, "from form": 1, "to form": 1, "moves": ["Al goes 2.81 Å along about ⟨110⟩", "Al goes 1.12 Å along about ⟨010⟩, from off the sites to Al's site", "Al goes 1.12 Å along about ⟨100⟩, from Al's site to off the sites", "Al swings aside and back"], "saddle, eV": {"r²SCAN": 0.36, "PBEsol": 0.38, "RPBE": 0.39}, "note": "To within 0.15 Å, its saddle is also that of hops 2 and 4, and they share its rate in the diffusion."}, {"hop": 4, "from form": 1, "to form": 1, "moves": ["Al goes 2.28 Å along about ⟨120⟩", "Al goes 1.19 Å, from Al's site to off the sites", "Al goes 1.15 Å along about ⟨010⟩, from off the sites to Al's site"], "saddle, eV": {"r²SCAN": 0.36, "PBEsol": 0.38, "RPBE": 0.39}, "note": "To within 0.15 Å, its saddle is also that of hops 2 and 3, and they share its rate in the diffusion."}, {"hop": 5, "from form": 2, "to form": 2, "moves": ["Al goes 1.4 Å, from off the sites to Al's site", "Al goes 1.4 Å, from Al's site to off the sites"], "saddle, eV": {"r²SCAN": 1.23, "PBEsol": 1.25, "RPBE": 1.25}}, {"hop": 6, "from form": 2, "to form": 2, "moves": ["Al goes 2.2 Å along about ⟨110⟩"], "saddle, eV": {"r²SCAN": 1.67, "PBEsol": 1.62, "RPBE": 1.59}}, {"hop": 7, "from form": 2, "to form": 1, "moves": ["Al goes 2.74 Å along about ⟨10-1⟩, from Al's site to off the sites", "Al goes 1.74 Å, from off the sites to Al's site", "Al goes 1.11 Å along about ⟨100⟩, from Al's site to off the sites"], "saddle, eV": {"r²SCAN": 2.08, "PBEsol": 1.94, "RPBE": 1.87}, "r²SCAN Vineyard prefactor from form 1, THz": 1.2}], "directions": {"in the basal plane": {"the hops in one period of r²SCAN's route, each in some orientation and sense": [1], "limiting hop": {"r²SCAN": 1, "PBEsol": 1, "RPBE": 1}, "migration barrier, eV": {"r²SCAN": 0.01, "PBEsol": 0.01, "RPBE": 0.01, "spread": "0.00 eV"}, "activation energy, with its formation, eV": {"r²SCAN": 5.26, "PBEsol": 5.15, "RPBE": 4.81, "spread": "0.45 eV, or 9% of their mean size"}, "r²SCAN migration volume": 0.0, "rates": {"r²SCAN unstable mode, i THz": 0.9, "r²SCAN Vineyard prefactor from form 1, in the fixed cell, THz": 0.9, "modes too soft to be harmonic, which count as 1.0 THz, with a slightly unstable one negative": [0.9], "prefactor with thermal expansion, as used, THz": 0.92, "log10 of the passages over one such saddle each way, per second, over the number of defects in the lowest form": {"100 °C": {"r²SCAN": 11.8, "PBEsol": 11.8, "RPBE": 11.8, "spread": 0.0}, "300 °C": {"r²SCAN": 11.9, "PBEsol": 11.9, "RPBE": 11.9, "spread": 0.0}, "400 °C": {"r²SCAN": 11.9, "PBEsol": 11.9, "RPBE": 11.9, "spread": 0.0}}}, "log10 of the defect's own diffusion coefficient at 300 °C, in cm²/s": {"r²SCAN": -3.4, "PBEsol": -3.5, "RPBE": -3.4}, "limiting saddle, in r²SCAN": {"moving atoms": [{"element": "Al", "off the straight line": 0.0, "neighbours": {"Al": "2 at 2.28", "Os": "4 at 2.30"}, "Bader charge": 1.38, "Bader volume": 7.1}, {"element": "Al", "off the straight line": 0.0, "neighbours": {"Al": "1 at 2.28, 1 at 2.55, 2 at 2.87", "Os": "4 at 2.41"}, "Bader charge": 2.1, "Bader volume": 4.6}, {"element": "Al", "off the straight line": 0.0, "neighbours": {"Al": "1 at 2.28, 1 at 2.54, 2 at 2.87", "Os": "4 at 2.41"}, "Bader charge": 2.1, "Bader volume": 4.6}], "structure": {"elements, in order": "Al76Os50", "positions": [[4.6677, -4.6604, 7.086], [4.6547, -4.6752, 9.852], [4.6547, -4.6752, 4.32], [7.7557, -4.6604, 7.086], [7.7687, -4.6753, 9.852], [0.0041, 3.0893, 11.406], [0.0016, -0.0031, 0.0], [0.0115, -0.0121, 2.7569], [0.0115, -0.0121, 11.4151], [1.5536, -1.5532, 7.086], [1.5665, -1.5532, 9.8616], [1.5665, -1.5533, 4.3103], [4.6746, -1.5531, 7.086], [4.6591, -1.553, 9.8589], [4.6591, -1.553, 4.313], [7.7488, -1.5531, 7.086], [7.7643, -1.553, 9.8589], [-0.0004, 6.2116, 11.3991], [-1.5529, 1.3817, 7.086], [-1.553, 1.5128, 9.8902], [-1.553, 1.5128, 4.2818], [1.5592, 1.5213, 7.086], [1.5744, 1.5231, 9.875], [1.5744, 1.5231, 4.297], [4.6675, 1.5543, 7.086], [4.6545, 1.5692, 9.8518], [4.6545, 1.5692, 4.3201], [7.7558, 1.5543, 7.086], [7.7688, 1.5692, 9.8519], [0.0042, 9.3338, 11.4062], [-4.6443, 4.6292, 7.086], [-4.6832, 4.629, 9.89], [-4.6832, 4.629, 4.282], [-1.5529, 6.2077, 7.086], [-1.5529, 4.6265, 9.8655], [-1.5529, 4.6265, 4.3065], [1.5384, 4.6291, 7.086], [1.5774, 4.629, 9.89], [1.5773, 4.6289, 4.282], [3.0996, 3.1368, 14.172], [3.0845, 3.1351, 16.9608], [3.0845, 3.1351, 11.3832], [4.6571, 4.6615, 7.086], [4.6472, 4.6703, 9.8429], [4.6472, 4.6703, 4.329], [6.2117, 3.2736, 14.172], [6.2117, 3.1453, 16.9761], [6.2117, 3.1453, 11.368], [7.7663, 4.6615, 7.086], [7.7761, 4.6703, 9.8429], [0.0115, 12.4349, 11.4151], [9.3238, 3.1368, 14.172], [9.3389, 3.135, 16.9608], [9.3388, 3.135, 11.3833], [-4.6447, 7.7942, 7.086], [-4.6833, 7.7944, 9.8899], [3.0813, 0.0298, 11.368], [-1.553, 8.4909, 7.0861], [-1.5529, 7.7971, 9.866], [6.2117, 0.0325, 11.392], [1.5388, 7.7943, 7.086], [1.5775, 7.7944, 9.89], [9.3421, 0.0298, 11.368], [3.1052, 6.2114, 14.172], [3.0922, 6.2113, 16.9477], [3.0922, 6.2114, 11.3964], [4.6572, 7.7615, 7.086], [4.6472, 7.7525, 9.8429], [12.4119, -0.0122, 11.4151], [6.2117, 6.2112, 14.172], [6.2117, 6.2113, 16.9639], [6.2117, 6.2113, 11.3801], [3.0996, 9.286, 14.172], [3.0845, 9.2878, 16.961], [3.0845, 9.2878, 11.3831], [-1.5527, 3.9256, 7.086], [-3.153, 3.0442, 8.6564], [0.0472, 3.0441, 5.5156], [0.0473, 3.0441, 8.6564], [0.0112, -0.0182, 5.5561], [0.0113, -0.0181, 8.6159], [1.5728, -1.5531, 12.6654], [1.5727, -1.5532, 1.5066], [4.5734, -1.5525, 12.5548], [-3.1912, 6.2121, 8.7032], [7.85, -1.5526, 12.5547], [0.0854, 6.2121, 8.7032], [-1.5529, 1.5419, 12.6581], [-1.553, 1.5418, 1.5139], [1.5612, 1.5563, 12.6653], [1.5612, 1.5562, 1.5066], [4.6119, 1.614, 12.6022], [-3.1527, 9.3786, 8.6559], [7.8114, 1.6139, 12.6022], [0.0468, 9.3786, 8.6559], [3.109, -3.1036, 5.5768], [3.109, -3.1036, 8.5952], [-1.5529, 4.6515, 12.6484], [6.2117, -3.1131, 8.6096], [1.5497, 4.661, 12.6628], [9.3143, -3.1037, 8.5952], [3.0974, 3.1021, 5.5793], [3.0973, 3.1021, 8.5926], [4.6477, 4.6761, 12.6423], [4.6477, 4.6761, 15.7017], [-1.5529, 10.881, 12.6582], [6.2117, 3.1164, 8.5998], [7.7757, 4.6761, 12.6423], [7.7757, 4.6761, 15.7017], [1.5614, 10.8667, 12.6654], [9.326, 3.1021, 8.5926], [3.109, -0.0027, 5.5768], [3.109, -0.0027, 8.5952], [-1.5529, 7.7716, 12.6484], [6.2117, 0.007, 8.6096], [1.5498, 7.7619, 12.6629], [9.3144, -0.0027, 8.5952], [10.8506, -1.5532, 12.6654], [3.086, 6.2115, 8.5926], [4.6475, 7.7465, 12.6422], [4.6475, 7.7465, 15.7019], [6.2117, 6.2114, 19.7496], [6.2117, 6.2114, 8.5944], [10.8622, 1.5563, 12.6654], [3.0976, 9.3209, 8.5926], [-3.153, 3.0442, 5.5157]]}}}, "along c": {"the hops in one period of r²SCAN's route, each in some orientation and sense": [7, 4, 7], "limiting hop": {"r²SCAN": 7, "PBEsol": 7, "RPBE": 7}, "migration barrier, eV": {"r²SCAN": 2.08, "PBEsol": 1.94, "RPBE": 1.87, "spread": "0.21 eV, or 11% of their mean size"}, "activation energy, with its formation, eV": {"r²SCAN": 7.33, "PBEsol": 7.07, "RPBE": 6.67, "spread": "0.66 eV, or 9% of their mean size"}, "r²SCAN migration volume": 1.6, "rates": {"r²SCAN unstable mode, i THz": 3.4, "r²SCAN Vineyard prefactor from form 1, in the fixed cell, THz": 1.2, "modes too soft to be harmonic, which count as 1.0 THz, with a slightly unstable one negative": [0.9, 0.9], "prefactor with thermal expansion, as used, THz": 2.3, "log10 of the passages over one such saddle each way, per second, over the number of defects in the lowest form": {"100 °C": {"r²SCAN": -15.7, "PBEsol": -13.8, "RPBE": -12.9, "spread": 2.8}, "300 °C": {"r²SCAN": -5.9, "PBEsol": -4.7, "RPBE": -4.1, "spread": 1.8}, "400 °C": {"r²SCAN": -3.2, "PBEsol": -2.2, "RPBE": -1.6, "spread": 1.6}}}, "log10 of the defect's own diffusion coefficient at 300 °C, in cm²/s": {"r²SCAN": -20.2, "PBEsol": -19.0, "RPBE": -18.4}, "limiting saddle, in r²SCAN": {"moving atoms": [{"element": "Al", "off the straight line": 0.04, "neighbours": {"Os": "2 at 2.22, 2 at 2.71", "Al": "1 at 2.25, 1 at 2.26, 1 at 2.64"}}, {"element": "Al", "off the straight line": 0.2, "neighbours": {"Al": "1 at 2.26, 2 at 2.34, 1 at 2.60, 2 at 2.83", "Os": "1 at 2.39, 2 at 2.49"}}, {"element": "Al", "off the straight line": 0.42, "neighbours": {"Al": "1 at 2.25, 1 at 2.49, 1 at 2.78", "Os": "2 at 2.34, 2 at 2.63, 2 at 2.68"}}], "structure": {"elements, in order": "Al76Os50", "positions": [[4.6609, -4.6723, 7.0988], [4.6601, -4.6573, 9.8645], [4.6502, -4.6899, 4.3338], [7.7579, -4.651, 7.0828], [7.7489, -4.6411, 9.8474], [-0.0167, 3.0991, 11.4067], [-0.0381, 0.0, -0.011], [-0.0408, 0.0, 2.7962], [-0.0529, 0.0, 11.3603], [1.5486, -1.5521, 7.1195], [1.5339, -1.5647, 9.8611], [1.4627, -1.7362, 4.4468], [4.656, -1.5617, 7.0849], [4.6553, -1.563, 9.8384], [4.6391, -1.571, 4.2786], [7.7477, -1.5383, 7.0792], [7.7389, -1.5373, 9.8656], [0.0033, 6.2426, 11.4082], [-1.5664, 1.5378, 7.0974], [-1.5726, 1.5496, 9.8557], [-1.5595, 1.5626, 4.3204], [1.5487, 1.552, 7.1195], [1.5339, 1.5646, 9.8611], [1.4628, 1.7362, 4.4468], [4.656, 1.5617, 7.085], [4.6553, 1.563, 9.8384], [4.6391, 1.5709, 4.2786], [7.7477, 1.5383, 7.0792], [7.7388, 1.5372, 9.8656], [0.0032, 9.2867, 11.4081], [-4.7587, 4.6016, 7.0413], [-4.7302, 4.5847, 9.9194], [-4.6467, 4.6498, 4.2991], [-1.4235, 4.6061, 7.0246], [-1.4125, 4.5653, 9.9811], [-1.5891, 4.6887, 4.3164], [1.5503, 4.6722, 7.1021], [1.5472, 4.6597, 9.8763], [1.5198, 4.6873, 4.3365], [3.0062, 3.1629, 14.1274], [3.0346, 3.1798, 17.0054], [3.1179, 3.1149, 11.3851], [4.6609, 4.6722, 7.0988], [4.6601, 4.6573, 9.8645], [4.6502, 4.6899, 4.3337], [6.3409, 3.1584, 14.1108], [6.3519, 3.1993, 17.0669], [6.1755, 3.0759, 11.4024], [7.7579, 4.6509, 7.0828], [7.7489, 4.641, 9.8474], [-0.0167, 12.4301, 11.4067], [9.3149, 3.0924, 14.1881], [9.3118, 3.1049, 16.9624], [9.2843, 3.0772, 11.4226], [-5.0523, 7.7647, 6.6656], [-3.8693, 7.7642, 8.5819], [3.0926, 0.0, 11.2861], [-1.5129, 7.7646, 7.0936], [-1.554, 7.7645, 9.8458], [6.177, -0.0001, 11.4135], [1.5463, 7.7646, 7.0973], [1.5623, 7.7646, 9.8696], [9.3111, 0.0, 11.399], [3.0911, 6.2124, 14.1764], [3.0876, 6.2208, 16.9551], [3.1055, 6.2104, 11.4012], [4.6518, 7.7646, 7.095], [4.6648, 7.7646, 9.8687], [12.4117, 0.0, 11.4111], [6.1982, 6.2268, 14.1834], [6.192, 6.215, 16.9417], [6.2052, 6.2019, 11.4064], [3.0911, 9.3167, 14.1764], [3.0876, 9.3084, 16.9552], [3.1055, 9.3188, 11.4012], [2.5103, 0.0001, 3.2878], [-3.1104, 3.1074, 5.5821], [-3.1243, 3.079, 8.6161], [-0.0395, 3.1339, 5.6029], [0.0091, 3.0871, 8.5966], [0.0042, 0.0, 5.5612], [-0.0244, 0.0, 8.6017], [1.4813, -1.6054, 12.5743], [1.6528, -1.52, 1.5111], [4.6077, -1.5137, 12.7308], [-2.9464, 5.7469, 8.585], [7.7492, -1.5375, 12.6566], [-0.011, 6.2098, 8.6143], [-1.5684, 1.5489, 12.6723], [-1.5342, 1.5565, 1.5233], [1.4813, 1.6054, 12.5743], [1.6528, 1.52, 1.5111], [4.6078, 1.5136, 12.7306], [-2.9465, 9.7816, 8.5851], [7.7491, 1.5375, 12.6566], [-0.011, 9.3194, 8.6143], [3.1196, -3.1364, 5.5912], [3.1018, -3.1165, 8.6046], [-1.5604, 4.6569, 12.6533], [6.2052, -3.1063, 8.5988], [1.5387, 4.67, 12.6502], [9.292, -3.094, 8.6067], [3.1196, 3.1363, 5.5912], [3.1018, 3.1165, 8.6046], [4.6542, 4.6572, 12.6681], [4.6404, 4.6856, 15.7021], [-1.5604, 10.8722, 12.6533], [6.2052, 3.1062, 8.5988], [7.725, 4.6306, 12.689], [7.7737, 4.6775, 15.6826], [1.5386, 10.8591, 12.6501], [9.2919, 3.0939, 8.6067], [3.0881, 0.0, 5.6094], [3.0964, 0.0, 8.6191], [-1.5946, 7.7646, 12.6243], [6.1909, 0.0, 8.5909], [1.5566, 7.7646, 12.6625], [9.3034, 0.0, 8.6055], [10.8548, -1.545, 12.6706], [3.1076, 6.2136, 8.6162], [4.6581, 7.7646, 12.6611], [4.6385, 7.7646, 15.6856], [6.1963, 6.2157, 19.7583], [6.2304, 6.2081, 8.6093], [10.8548, 1.5449, 12.6706], [3.1076, 9.3156, 8.6162]]}}}}, "for reference, copper's vacancy, calculated alike": {"migration barrier, eV": {"r²SCAN": 0.81, "PBEsol": 0.82, "RPBE": 0.69}, "activation energy, with its formation, eV": {"r²SCAN": 1.96, "PBEsol": 2.07, "RPBE": 1.68}}, "doubts": ["Some of these results are doubtful; see the notes after them."], "notes_on_the_results": {"doubts": ["The potential's search left paths untried or unsettled that might be lower along c.", "Among the single defects, which set the chemical potentials: The search found other magnetic states, lower by up to 0.41 eV in r²SCAN, 0.12 eV in PBEsol and 0.20 eV in RPBE. Their energies are used, but their structures weren't relaxed again. r²SCAN tends to overstate metals' magnetism."]}, "run_times": ["r²SCAN relaxation of the crystal, and its stresses in each functional, in our DFT code (5 atoms): 214 s on 16 vCPUs (AMD EPYC).", "r²SCAN relaxation in our DFT code (125 atoms): 8 s on one H200.", "r²SCAN single point, with a search for lower electronic states, in our DFT code (125 atoms): 21 s on one H200.", "PBEsol single point, with a search for lower electronic states, in our DFT code (125 atoms): 12 s on one H200.", "RPBE single point, with a search for lower electronic states, in our DFT code (125 atoms): 12 s on one H200.", "r²SCAN vibrations in our DFT code, 2 runs (125 atoms): 12 to 13 s each on one H200.", "search for forms and paths on a learned potential (126 atoms): 4,355 s on 16 vCPUs (AMD EPYC).", "r²SCAN single points on proposed structures in our DFT code, 3 runs (126 atoms): 11 to 19 s each on one H100.", "r²SCAN relaxation in our DFT code, 9 runs (126 atoms): 9 to 19 s each on one H100.", "r²SCAN climbing-image elastic band in our DFT code, 12 runs (126 atoms): 22 to 57 s each on one H100.", "r²SCAN single point, with a search for lower electronic states, in our DFT code, 9 runs (126 atoms): 21 to 25 s each on one H100.", "PBEsol single point, with a search for lower electronic states, in our DFT code, 9 runs (126 atoms): 14 to 27 s each on one H100.", "RPBE single point, with a search for lower electronic states, in our DFT code, 9 runs (126 atoms): 14 to 19 s each on one H100.", "r²SCAN vibrations, for some of the atoms, in our DFT code, 9 runs (126 atoms): 97 to 145 s each on one H100."]}